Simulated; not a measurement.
{"formula": "EuZr4(PO4)6", "space_group": "R-3", "property": "Bader charges", "method": {"name": "r²SCAN, with Bader's analysis of the density", "program": "our DFT code", "known_error": "In our tests on over 100 crystals, our DFT code's and VASP's mean charges of an element differed by 0.01 e in the median, and by about 0.3 e at most, in perchlorates, where our DFT code's match a calculation with all the electrons."}, "notes": ["A Bader charge is not an oxidation state: in a salt it's usually smaller, and in an alloy it also counts how the atoms share the space.", "Our own script averages the atoms' charges, and gives any maximum of the density on a bond between two like atoms of a non-metal or metalloid to those atoms.", "The remaining notes are on the crystal's structure and ground state.", "r²SCAN can make the volume of a compound of divalent Eu 5% too small.", "r²SCAN puts europium's filled 4f states too high, so the real gap may be much wider than r²SCAN's.", "r²SCAN can choose the wrong magnetic order, or give one to a crystal that really has none."], "caution": "The crystal's structure or ground state is in some doubt; see the notes after the results.", "structure": {"cell": {"a": 8.743, "c": 23.416}, "sites": [["Eu", "3a", 0, 0, 0], ["Zr", "6c", 0, 0, 0.1493], ["Zr", "6c", 0, 0, 0.3561], ["P", "18f", 0.0082, 0.2904, 0.7476], ["O", "18f", 0.0029, 0.8083, 0.1971], ["O", "18f", -0.0027, 0.8175, 0.9122], ["O", "18f", 0.0573, 0.2203, 0.4031], ["O", "18f", 0.065, 0.2186, 0.6973]], "relaxed_in": "r²SCAN", "starting_structure": "a guess, made by putting other elements into another crystal's structure, and relaxing or resizing it with learned potentials"}, "values": {"mean_charges_e": {"Eu": 1.73, "Zr": 2.82, "P": 3.91, "O": -1.52}, "mean_basin_volumes_Å3": {"Eu": 21.0, "Zr": 10.1, "P": 2.7, "O": 16.9}}, "ground_state": {"method": "r²SCAN", "program": "our DFT code", "energy_above_hull_meV_per_atom": 0, "magnetic_order": "ferromagnetic", "kind_of_order_is_decided_in_this_method": false}, "notes_on_the_results": {"notes": ["The basins leave out 6% of the cell, where the density is under 0.001 electrons per bohr³.", "The remaining notes are on the crystal's structure and ground state.", "The magnetic order is undecided, since the lowest states are too close to rank with confidence. The spins lie 8.7 Å or more apart and hardly couple, so they would be paramagnetic at all but the lowest temperatures."]}, "run_times": {"this_property": ["Our DFT code, r²SCAN single point with Bader charges, 2 runs (35 atoms, 128 k-points, spin-polarised): 4.4 to 18 min each on 16 vCPUs (Intel Xeon)."]}}